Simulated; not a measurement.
{"material": "I-42d ZnGeP₂(110) on F-43m GaP(110)", "family": "junctions of semiconductors and insulators", "design": {"substrate": "GaP", "film": "ZnGeP2", "fit": 1}, "method": "One abrupt interface between two stoichiometric slabs in vacuum, at 0 K, with the film strained to the substrate. Indices are on the axes of each space group's standard setting. Each crystal was relaxed beforehand in r²SCAN+rVV10 in VASP. The learned potential PET-MAD ranked its faces and endings, and with D3 chose the arrangement, and but for magnetic metals and some other magnets set the film's thinning and inner displacements and each slab's far face, which DFT holds as they are. r²SCAN+rVV10 in our DFT code (PAW, 480 eV, dipole correction) relaxed up to 6 Å on each side of the interface, and the same atoms of each slab alone, for up to three pairs of endings. The values are those of the pair with the highest work of separation less the cost of its two cuts, which is the potential's less what the bare slabs gain in DFT. Band edges are those of the unstrained bulk crystals in HSE06, plus any spin–orbit shift from r²SCAN in VASP, lined up by the atoms' potentials in each slab's middle, and followed to the interface along any field there.", "check_against_measurements": {"summary": "The valence offsets were compared with published measurements on 103 pairs, whatever face was measured, and the conduction offsets on 40, many of them derived from measured gaps. They were 0.91 and 0.93 eV off (root mean square). Half of the valence offsets were within 0.38 eV, but 19 missed by over 1 eV, and the worst by 3.9 eV. Sorted afterwards, those with a face that is said to be made neutral by a partly filled plane, or with a warning of a field, did no better than predicting no change, and those with a gap of over 6 eV were about 1.2 eV off. The work and the dipole are unchecked. About a fifth of the library was added after this comparison: most of its magnets, ordered alloys and semimetals, every crystal of over 24 atoms, and those with Pr, Nd or a noble gas.", "properties": {"valence offset": {"bar": "missed, with a mean error in a change of 0.92 eV, against a bar of 0.35 and 1.76 for predicting no change", "least_change_taken_as_resolved": "0.95 eV"}, "conduction offset": {"bar": "missed, with a mean error in a change of 0.70 eV, against a bar of 0.35 and 1.42 for predicting no change", "least_change_taken_as_resolved": "0.95 eV"}}}, "known_limit": "Our DFT code often warns that a k-mesh, which is shifted off Γ, lacks the crystal's symmetry. For 107 bulk crystals with that warning, the HSE06 gaps were within 0.1 eV of VASP's. Its effect on the slabs is untested.", "warnings": ["Nothing tests how far the two crystals would react in time, or whether this interface could be grown. Other faces, endings or oxygen contents can give very different values."], "substrate": {"formula": "GaP", "space_group": "F-43m", "lattice_lengths_A": [5.434, 5.434, 5.434], "face": "(110)", "cells_in_the_ending": 1, "outer_planes_before_relaxing": "GaP, GaP at 1.9 Å", "on_the_relaxed_bare_face": "each element's outermost atom lies at a depth of 0.0 Å for P and 0.6 Å for Ga", "hse06_gap_eV": 2.21, "r2scan_rvv10_gap_without_spin_orbit_coupling_eV": 1.79, "spin_orbit_coupling_included": true, "bare_ionisation_energy_eV": 5.75, "bare_electron_affinity_eV": 3.54}, "film": {"formula": "ZnGeP2", "space_group": "I-42d", "lattice_lengths_A": [5.432, 5.432, 10.681], "face": "(110)", "cells_in_the_ending": 1, "outer_planes_before_relaxing": "ZnGeP₂, ZnGeP₂ at 1.9 Å", "on_the_relaxed_bare_face": "each element's outermost atom lies at a depth of 0.0 Å for P, 0.7 Å for Zn and 0.7 Å for Ge", "note": "The lattice lengths are the unstrained crystal's, and the bare levels the strained film's.", "hse06_gap_eV": 1.87, "r2scan_rvv10_gap_without_spin_orbit_coupling_eV": 1.39, "spin_orbit_coupling_included": true, "bare_ionisation_energy_eV": 5.72, "bare_electron_affinity_eV": 3.85}, "fit": "1 cell of ZnGeP₂(110) on 2 of GaP(110), with [1-11] along [1-1-2], in 41.8 Å² and 88 atoms; the film is strained by +1.8% and +0.0% in the plane and −0.5% along its normal", "values": {"valence_offset_eV": 0.1, "conduction_offset_eV": -0.24, "work_of_separation_J_per_m2": 2.04, "shortest_distance_across_A": 2.33, "interface_dipole_eV": 0.07, "alignment": "between types I and II, as the two valence edges are nearly level"}, "standard_errors": {}, "definitions": {"valence_offset_eV": "The film's valence edge less the substrate's.", "conduction_offset_eV": "The film's conduction edge less the substrate's.", "work_of_separation_J_per_m2": "The energy to part the interface into two relaxed slabs, with the film still strained.", "shortest_distance_across_A": "The shortest distance between an atom of the substrate and one of the film.", "interface_dipole_eV": "How far joining raises the film's levels against the substrate's, from where a common vacuum level puts them."}, "search": ["the learned potential PET-MAD, with D3's dispersion, relaxed 32 placings, and has a work of separation of 2.01 J/m² for this one", "GaP ends, before relaxing and in one cell of its face, in GaP, GaP at 1.9 Å", "ZnGeP₂ ends, before relaxing and in one cell of its face, in ZnGeP₂, ZnGeP₂ at 1.9 Å"], "other_endings": [], "bonding": "shortest distance across 2.33 Å (Zn–P, the film's atom first); contacts within 1.17 times their covalent radii and 0.7 Å of both atoms' shortest: Zn–P 2.4 per nm² at 2.33 Å, P–Ga 4.8 per nm² at 2.33–2.38 Å, Ge–P 2.4 per nm² at 2.36 Å", "structure": {"cell_A": [[3.843, 5.434, 0.0], [-3.843, 5.434, 0.0], [0.0, 0.0, 53.76]], "symbols": "Ga P Ga P Ga P Ga P Ga P Ga P Ga P Ga P Ga P Ga P Ga P Ga P Ga P Ga P Ga P Ga P Ga P Ga P Ga P Ga P P Zn Ge P P Zn Ge P P Zn Ge P P Zn Ge P P Zn Ge P P Zn Ge P P Zn Ge P P Zn Ge P P Zn Ge P P Zn Ge P P Zn Ge P P Zn Ge P", "substrate_atoms": 40, "positions_from_the_learned_potential_A": [[-1.93, 7.77, 7.14], [-0.01, 1.2, 6.54], [-0.0, 0.0, 8.59], [1.92, 4.08, 8.67], [-1.92, 8.14, 10.6], [-0.0, 1.34, 10.56], [0.0, 0.0, 12.5], [1.92, 4.08, 12.5], [1.92, 2.72, 14.42], [-0.0, 1.36, 14.42], [0.0, 0.0, 16.34], [1.92, 4.08, 16.34], [1.92, 2.72, 18.26], [-0.0, 1.36, 18.26], [-3.84, 5.43, 20.18], [1.92, 4.08, 20.19], [-1.92, 8.13, 22.09], [-0.01, 1.36, 22.1], [-3.78, 5.41, 24.0], [1.91, 4.09, 24.02], [1.92, 7.77, 7.14], [-0.01, 6.64, 6.54], [-0.0, 5.44, 8.59], [-1.92, 4.08, 8.67], [1.92, 8.14, 10.6], [-0.0, 6.77, 10.56], [0.0, 5.43, 12.5], [-1.92, 4.08, 12.5], [-1.92, 2.72, 14.42], [-0.0, 6.79, 14.42], [0.0, 5.43, 16.34], [-1.92, 4.08, 16.34], [-1.92, 2.72, 18.26], [-0.0, 6.79, 18.26], [-0.0, 5.43, 20.17], [-1.92, 4.08, 20.17], [-1.92, 2.74, 22.09], [0.01, 6.79, 22.08], [-0.06, 5.46, 24.0], [-1.91, 4.05, 24.01], [1.87, 3.94, 47.22], [-0.09, 10.51, 46.53], [0.09, 5.04, 46.5], [-1.88, 3.94, 46.99], [-0.02, 6.8, 45.03], [1.91, 2.77, 45.11], [1.9, 8.12, 45.03], [-0.0, 1.37, 44.98], [-1.95, 4.06, 43.1], [-0.02, 5.42, 43.08], [0.0, 10.86, 43.09], [1.93, 4.07, 43.1], [0.0, 1.36, 41.2], [1.91, 8.15, 41.18], [1.91, 2.72, 41.18], [-0.03, 6.8, 41.17], [1.9, 4.08, 39.29], [3.83, 5.44, 39.27], [-0.01, 5.43, 39.27], [-1.92, 4.08, 39.26], [0.0, 6.8, 37.38], [1.91, 2.72, 37.36], [1.91, 8.15, 37.36], [-0.03, 1.36, 37.35], [-1.95, 4.08, 35.47], [-0.01, 5.44, 35.45], [3.83, 5.43, 35.45], [1.93, 4.08, 35.44], [0.0, 1.36, 33.56], [1.91, 8.15, 33.54], [1.91, 2.72, 33.54], [-0.03, 6.8, 33.53], [1.9, 4.08, 31.64], [3.83, 5.44, 31.63], [-0.01, 5.43, 31.63], [-1.92, 4.08, 31.62], [0.0, 6.8, 29.75], [1.92, 2.72, 29.72], [1.91, 8.15, 29.73], [-0.02, 1.36, 29.7], [-1.93, 4.08, 27.84], [-0.01, 5.45, 27.83], [-0.01, 10.85, 27.82], [1.92, 4.08, 27.79], [-0.0, 1.39, 25.93], [1.87, 8.17, 25.92], [-1.86, 8.13, 25.91], [-0.0, 6.78, 25.92]], "relaxed_positions_A": [[-1.93, 7.77, 7.14], [-0.01, 1.2, 6.54], [-0.0, 0.0, 8.59], [1.92, 4.08, 8.67], [-1.92, 8.14, 10.6], [-0.0, 1.34, 10.56], [0.0, 0.0, 12.5], [1.92, 4.08, 12.5], [1.92, 2.72, 14.42], [0.0, 1.36, 14.42], [0.0, 0.0, 16.34], [1.92, 4.08, 16.34], [1.92, 2.72, 18.26], [0.0, 1.36, 18.26], [-3.84, 5.43, 20.19], [1.92, 4.08, 20.19], [-1.92, 8.13, 22.1], [-0.01, 1.36, 22.11], [-3.79, 5.41, 24.02], [1.9, 4.09, 24.03], [1.92, 7.77, 7.14], [-0.01, 6.64, 6.54], [-0.0, 5.44, 8.59], [-1.92, 4.08, 8.67], [1.92, 8.14, 10.6], [-0.0, 6.77, 10.56], [0.0, 5.43, 12.5], [-1.92, 4.08, 12.5], [-1.92, 2.72, 14.42], [0.0, 6.79, 14.42], [0.0, 5.43, 16.34], [-1.92, 4.08, 16.34], [-1.92, 2.72, 18.26], [0.0, 6.79, 18.26], [-0.0, 5.43, 20.18], [-1.92, 4.08, 20.17], [-1.93, 2.74, 22.1], [0.01, 6.79, 22.09], [-0.06, 5.45, 24.02], [-1.91, 4.05, 24.02], [1.88, 3.94, 47.25], [-0.08, 10.51, 46.55], [0.1, 5.04, 46.53], [-1.88, 3.94, 47.02], [-0.02, 6.81, 45.05], [1.92, 2.77, 45.14], [1.91, 8.12, 45.05], [0.0, 1.37, 45.0], [-1.94, 4.06, 43.13], [-0.01, 5.43, 43.11], [0.01, 10.87, 43.11], [1.94, 4.08, 43.12], [0.01, 1.36, 41.22], [1.92, 8.15, 41.21], [1.92, 2.72, 41.21], [-0.02, 6.8, 41.19], [1.9, 4.08, 39.31], [3.84, 5.44, 39.3], [-0.01, 5.44, 39.3], [-1.91, 4.08, 39.28], [0.01, 6.8, 37.4], [1.92, 2.72, 37.39], [1.92, 8.15, 37.38], [-0.02, 1.37, 37.37], [-1.94, 4.08, 35.49], [-0.0, 5.44, 35.48], [3.84, 5.44, 35.48], [1.93, 4.08, 35.46], [0.01, 1.36, 33.58], [1.92, 8.15, 33.57], [1.92, 2.72, 33.56], [-0.02, 6.8, 33.55], [1.9, 4.08, 31.67], [3.84, 5.44, 31.66], [-0.01, 5.44, 31.66], [-1.91, 4.08, 31.64], [0.01, 6.8, 29.77], [1.92, 2.72, 29.74], [1.91, 8.15, 29.75], [-0.02, 1.36, 29.72], [-1.93, 4.08, 27.86], [-0.01, 5.45, 27.84], [-0.0, 10.85, 27.84], [1.92, 4.08, 27.81], [0.0, 1.39, 25.94], [1.87, 8.17, 25.94], [-1.86, 8.13, 25.93], [-0.0, 6.78, 25.93]], "largest_force_eV_per_A": 0.017}, "run_times": ["structure search with the learned potential PET-MAD and D3 (88 atoms): 149 s on 16 vCPUs (AMD EPYC).", "r²SCAN+rVV10 potentials and edges of a bulk crystal in our DFT code, 2 runs (2 to 8 atoms): 3 to 5 s each on 16 vCPUs (AMD EPYC).", "HSE06 band edges of a bulk crystal in our DFT code, 2 runs (2 to 8 atoms): 8 to 21 s each on 16 vCPUs (AMD EPYC, Intel Xeon).", "r²SCAN+rVV10 relaxation of a slab in our DFT code, 3 runs (40 to 88 atoms): 35 to 180 s each on 16 vCPUs (AMD EPYC).", "r²SCAN+rVV10 single point of a slab in our DFT code, 3 runs (40 to 88 atoms): 21 to 71 s each on 16 vCPUs (AMD EPYC)."]}